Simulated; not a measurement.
{"property": "cleavage with guests", "host": "Cu", "host_structure": "fcc", "plane": "(1 0 0)", "guest": "Se on Cu sites", "coverage": "3.92 per nm², which is 1 in 4 of the plane's own cells", "series": ["The cleavage of fcc Cu on (1 0 0), with guests on Cu sites, 1 in 4 cells", "The cleavage of fcc Cu on (1 0 0), with Se on Cu sites"], "definition": "The guests lie in an ordered sheet at the cut. The work of separation is the energy to part the crystal at a cut, per unit area, and so is the sum of the two new faces' energies. The rigid one moves the two sides apart with no atom relaxed, and the traction is its slope with the opening. The relaxed work's change for each guest is the guest's energy on the new face less that in the crystal, which is the segregation energy in Rice and Wang's theory of embrittlement. A negative one weakens the crystal. The number of guests is fixed, as in a fast fracture, and every cell is neutral. The relaxed work takes them from their lowest form in the crystal to their lowest on a face, and the rigid one parts the crystal as it has relaxed around them. The rigid values are those of one cut. The cut one layer further along, or one that leaves the guests on the other half, can be weaker. Other defects of the same atoms in the crystal, such as an interstitial guest beside a vacancy, weren't searched, and may be lower. The z axis is the plane's normal, so a slab's upper face is (1 0 0).", "method": "r²SCAN in VASP 6.6.1 (a patched build), on 32 sites that are 14.3 Å thick, in a cell of 5.05 × 5.05 Å, with about 12.5 Å of vacuum once they're apart. The learned potential PET-MAD ranked the plane's cuts, of which r²SCAN's lowest was taken, and searched the clean faces for a reconstruction in this cell. It then relaxed the guest from the faces' outermost Cu sites, and from each sort of Cu site in the crystal, in 22 relaxations. r²SCAN relaxed the lowest forms, and every value and structure here is DFT's. In the crystal the plane's lattice and the cell's lean were held, and its height relaxed on the coarser mesh, so the traction at no opening isn't quite zero. The guest was given no moment of its own in its relaxations. Proposed forms in which a layer peels off, or a whole dense plane of a clean face slides onto other sites, were left out, since in a metastable crystal they begin another phase. The slab's middle, with 8 of its atoms, was held as in the crystal. The rest was relaxed on 36 k-points, and the energy is on 121 k-points, with Methfessel–Paxton smearing of 0.3 eV and, where its faces differ, a dipole correction. A relaxation had that only if the slab has a gap and its two vacuum levels differ by over 1 eV. The closed cell has the same points in the plane, and its cut was opened by lengthening its third vector, with fewer points along that as it opens, which can move the curve's tail by up to 3% of the work. All values are from plane waves to 600 eV and the PAW datasets Cu_GW and Se_GW. Stresses were corrected for the basis's Pulay stress. The clean cells were run without spin. PBEsol, RPBE and r²SCAN+rVV10 repeated the key energies, and the traction at r²SCAN's peak, as single points on its structures, strained to their own lattices, but for r²SCAN+rVV10, which is on r²SCAN's. The other functionals had the starting moments of r²SCAN's magnetic states, and tried no others. Bader's charges are from critic2. Neighbours are listed out to 3.08 Å, or to 1.22 times the nearest one's distance if that is more, and gaps are those on the k-mesh. There is no spin–orbit coupling, zero-point motion or temperature.", "known_errors": "On the cases calculated so far, the main method missed its check against published measurements, most of them taken from abstracts or at second hand: against solutes' measured enthalpies of segregation to elements' surfaces, the sign was right in 63 of 69. The size was off by 85% (0.33 eV) at the median of 30, and typically 1.7 times the measured one, and the order was right in 87% of the pairs whose measurements differ by over 30%. In a few tests, a finer k-mesh, a thicker slab or single points in a second code, our DFT code, moved a guest's change in the relaxed work by about 0.01 eV, or under 1% of its cell's work. A harder search of 9 random cases moved none by over 0.01 eV. Those forms are included, but a face, or a guest on a site, may have a lower one too. The changes in the rigid work and the traction depend far more on the guest's form, and on how it lies to the cut: with N in AlN, two equally low forms give the first as 0.0 and −1.0 eV. ", "change_in_the_relaxed_work_eV_per_guest": {"r2SCAN": -1.86, "PBEsol": -1.65, "RPBE": -1.47, "r2SCAN+rVV10": -1.91}, "agreement_on_that_change": "The methods agree on the sign. They span 0.44 eV, or 26% of their mean size.", "change_in_the_relaxed_work_percent": {"r2SCAN": -33.6, "PBEsol": -28.6, "RPBE": -35.1, "r2SCAN+rVV10": -29.4}, "change_in_the_rigid_work_eV_per_guest": {"r2SCAN": -1.58, "PBEsol": -1.43, "RPBE": -1.27, "r2SCAN+rVV10": -1.61}, "change_in_the_peak_traction_percent": {"r2SCAN": -30.0, "PBEsol": -25.4, "RPBE": -28.3, "r2SCAN+rVV10": -28.2}, "agreement_on_the_traction's_change": "The methods agree on the sign. They span 4.6 percentage points, or 16% of their mean size.", "relaxed_work_of_separation_J_per_m2": {"with_guests": {"r2SCAN": 2.31, "PBEsol": 2.6, "RPBE": 1.615, "r2SCAN+rVV10": 2.88}, "clean": {"r2SCAN": 3.48, "PBEsol": 3.64, "RPBE": 2.49, "r2SCAN+rVV10": 4.07}}, "peak_traction_GPa": {"with_guests": {"r2SCAN": 16.5, "PBEsol": 18.6, "RPBE": 13.1, "r2SCAN+rVV10": 18.1}, "clean": {"r2SCAN": 23.5, "PBEsol": 24.9, "RPBE": 18.2, "r2SCAN+rVV10": 25.2}}, "cut": {"bonds_broken_in_the_cell": "16 Cu–Cu of 2.53 Å", "outermost_atoms": "4 Cu on both faces", "gap_between_its_atomic_planes_ang": 1.79}, "perfect_crystal_r2SCAN": {"space_group": "Fm-3m (225)", "conventional_cell_to_which_the_indices_refer": {"a_ang": 3.573}, "atoms": [{"element": "Cu", "neighbours_ang": "12 Cu at 2.527", "bader_charge_e": 0.0}]}, "guest_in_the_crystal_r2SCAN": {"distance_from_the_cut's_middle_ang": 0.95, "neighbours_ang": "4 Cu at 2.527, 8 Cu at 2.631", "bader_charge_e": -0.5, "expansion_along_the_normal_ang": 0.27, "starts_on_the_coarser_mesh": [{"start": "one of the search's", "ended": "as the one given"}], "structure": {"cell_ang": [[5.053, 0.0, 0.0], [0.0, 5.053, 0.0], [0.0, 0.0, 14.561]], "atoms_ang": ["Cu 1.287 1.287 0.991", "Cu 2.527 2.527 2.797", "Cu 3.789 3.789 4.582", "Cu 5.053 5.053 6.370", "Cu 6.318 6.318 8.158", "Cu 7.580 7.580 9.943", "Cu 8.820 8.820 11.750", "Cu 1.287 3.767 0.991", "Cu 2.527 5.053 2.783", "Cu 3.789 6.318 4.582", "Cu 5.053 7.580 6.370", "Cu 6.318 8.843 8.158", "Cu 7.580 10.107 9.957", "Cu 8.820 11.394 11.750", "Cu 10.107 12.634 13.651", "Cu 3.767 1.287 0.991", "Cu 5.053 2.527 2.783", "Cu 6.318 3.789 4.582", "Cu 7.580 5.053 6.370", "Cu 8.843 6.318 8.158", "Cu 10.107 7.580 9.957", "Cu 11.394 8.820 11.750", "Cu 12.634 10.107 13.651", "Cu 3.767 3.767 0.991", "Cu 5.053 5.053 2.797", "Cu 6.318 6.318 4.582", "Cu 7.580 7.580 6.370", "Cu 8.843 8.843 8.158", "Cu 10.107 10.107 9.944", "Cu 11.394 11.394 11.750", "Cu 12.634 12.634 13.651", "Se 10.107 10.107 13.651"]}}, "guest_on_a_face_r2SCAN": {"face": "upper", "height_over_the_host's_outermost_atom_ang": 0.51, "neighbours_ang": "2 Cu at 2.573, 2 Cu at 2.584, 1 Cu at 2.874, 2 Cu at 2.899, 1 Cu at 2.923", "bader_charge_e": -0.56, "work_function_eV": {"upper_face": 4.61, "lower_face": 4.56}, "starts_on_the_coarser_mesh": [{"start": "one of the search's", "ended": "as the one given"}], "structure": {"cell_ang": [[5.053, 0.0, 0.0], [0.0, 5.053, 0.0], [0.0, 0.0, 25.0]], "atoms_ang": ["Cu 1.264 1.263 6.297", "Cu 2.526 2.526 8.027", "Cu 3.789 3.789 9.822", "Cu 5.053 5.053 11.610", "Cu 6.316 6.316 13.397", "Cu 7.578 7.581 15.201", "Cu 8.853 8.850 16.980", "Cu 1.264 3.789 6.297", "Cu 2.526 5.053 8.029", "Cu 3.789 6.317 9.822", "Cu 5.053 7.580 11.610", "Cu 6.316 8.843 13.397", "Cu 7.580 10.105 15.194", "Cu 8.851 11.361 16.974", "Cu 10.102 12.616 18.758", "Cu 3.789 1.263 6.297", "Cu 5.053 2.526 8.029", "Cu 6.317 3.789 9.822", "Cu 7.580 5.053 11.610", "Cu 8.843 6.316 13.397", "Cu 10.108 7.580 15.194", "Cu 11.360 8.852 16.986", "Cu 12.650 10.111 18.758", "Cu 3.789 3.789 6.297", "Cu 5.053 5.053 8.029", "Cu 6.317 6.317 9.822", "Cu 7.580 7.580 11.610", "Cu 8.843 8.843 13.397", "Cu 10.107 10.106 15.173", "Cu 11.363 11.359 16.980", "Cu 12.633 12.633 18.668", "Se 10.129 10.084 19.272"]}}, "clean_slab_r2SCAN": {"work_function_eV": 4.56, "largest_move_from_the_crystal's_sites_ang": 0.03}, "rigid_opening_with_guests_r2SCAN": {"columns": ["opening_ang", "energy_J_per_m2", "traction_GPa"], "rows": ["0 | 0.0 | 0.36", "0.25 | 0.194 | 12.9", "0.45 | 0.493 | 16.1", "0.55 | 0.657 | 16.5", "0.65 | 0.821 | 16.2", "0.9 | 1.205 | 14.2", "1.4 | 1.782 | 9.02", "2.2 | 2.254 | 3.46", "apart | 2.524 | –"]}, "rigid_opening_clean_r2SCAN": {"columns": ["opening_ang", "energy_J_per_m2", "traction_GPa"], "rows": ["0 | 0.0 | 0.1", "0.25 | 0.249 | 17.7", "0.45 | 0.664 | 22.7", "0.58 | 0.967 | 23.5", "0.65 | 1.13 | 23.3", "0.9 | 1.684 | 20.7", "1.4 | 2.515 | 12.8", "2.2 | 3.167 | 4.8", "apart | 3.513 | –"]}, "run_times": ["r²SCAN relaxation of the crystal, in VASP (1 atoms): 227 s on 16 vCPUs (AMD EPYC).", "a search of cuts and their faces on the learned potential PET-MAD (8 atoms): 60 s on 16 vCPUs (AMD EPYC).", "r²SCAN relaxation of a slab, in VASP (8 atoms): 139 s on 16 vCPUs (AMD EPYC).", "r²SCAN relaxation of a slab, from a shake, in VASP (8 atoms): 301 s on 16 vCPUs (AMD EPYC).", "a search of faces in a wider cell on the learned potential PET-MAD (32 atoms): 388 s on 16 vCPUs (AMD EPYC).", "r²SCAN relaxation of a slab, in VASP, 2 runs (32 atoms): 745 to 767 s each on 32 vCPUs (AMD EPYC).", "r²SCAN relaxation of a slab, from a shake, in VASP (32 atoms): 2,096 s on 32 vCPUs (AMD EPYC).", "a search of a guest's sites on the learned potential PET-MAD (32 atoms): 93 s on 16 vCPUs (AMD EPYC).", "r²SCAN single point of the closed cell, in VASP, 3 runs (32 atoms): 682 to 1,832 s each on 32 vCPUs (AMD EPYC, Intel Xeon).", "r²SCAN single point of a slab, in VASP, 4 runs (32 atoms): 613 to 1,455 s each on 32 vCPUs (AMD EPYC).", "r²SCAN single point of a partly opened cut, in VASP, 14 runs (32 atoms): 439 to 800 s each on 32 vCPUs (AMD EPYC, Intel Xeon).", "PBEsol relaxation of the crystal, in VASP (1 atoms): 38 s on 16 vCPUs (AMD EPYC).", "PBEsol single point of the closed cell, in VASP, 2 runs (32 atoms): 381 to 482 s each on 32 vCPUs (AMD EPYC, Intel Xeon).", "PBEsol single point of a slab, in VASP, 4 runs (32 atoms): 492 to 739 s each on 32 vCPUs (AMD EPYC, Intel Xeon).", "PBEsol single point of a partly opened cut, in VASP, 2 runs (32 atoms): 368 to 432 s each on 32 vCPUs (AMD EPYC).", "RPBE relaxation of the crystal, in VASP (1 atoms): 43 s on 16 vCPUs (AMD EPYC).", "RPBE single point of the closed cell, in VASP, 2 runs (32 atoms): 410 to 537 s each on 32 vCPUs (AMD EPYC, Intel Xeon).", "RPBE single point of a slab, in VASP, 4 runs (32 atoms): 596 to 875 s each on 32 vCPUs (AMD EPYC, Intel Xeon).", "RPBE single point of a partly opened cut, in VASP, 2 runs (32 atoms): 307 to 476 s each on 32 vCPUs (AMD EPYC, Intel Xeon).", "r²SCAN+rVV10 single point of the closed cell, in VASP, 2 runs (32 atoms): 613 to 829 s each on 32 vCPUs (AMD EPYC, Intel Xeon).", "r²SCAN+rVV10 single point of a slab, in VASP, 4 runs (32 atoms): 925 to 1,685 s each on 32 vCPUs (AMD EPYC, Intel Xeon).", "r²SCAN+rVV10 single point of a partly opened cut, in VASP, 2 runs (32 atoms): 519 to 972 s each on 32 vCPUs (AMD EPYC).", "r²SCAN relaxation of the crystal with its guest, in VASP (32 atoms): 589 s on 32 vCPUs (AMD EPYC)."]}